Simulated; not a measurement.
{"series": "The Σ11 (113)[1-10] symmetric tilt boundary in diamond crystals", "what_changes": "the crystal", "about": "These values are gathered from the members' own records, and the series may have further members that aren't given here. A pair of members is compared in the methods that have both. The methods disagree on it if two put it in opposite orders, each by more than any stated margin, and it's otherwise too close to tell if one is within that margin. Signs are counted likewise. A percentage is null where the mean size is within the margin. Agreement between methods doesn't show that they're right.", "quantities": [{"quantity": "the boundary's energy, in J/m²", "methods_and_checks": ["DFT at 0 K in the DFT code, on the lowest form that a search with potentials found, but for any that was set aside. r²SCAN relaxed it, and HSE06 and PBEsol are single points, scaled to their own bulk volumes. The parted faces keep the boundary's repeat, with no larger reconstruction, and may keep part of the boundary. A larger repeat or a further search may find a weaker cut. Our energies of semiconductors' boundaries have no lab check, as we found no usable measurement in Si or Ge."], "members": [{"member": "C", "r²SCAN": 2.456, "HSE06": 2.454, "PBEsol": 2.318}, {"member": "Ge", "r²SCAN": 0.406, "HSE06": 0.378, "PBEsol": 0.345}, {"member": "Si", "r²SCAN": 0.454, "HSE06": 0.425, "PBEsol": 0.368}], "agreement": {"margin": 0.02, "all methods": {"on_each_member's_sign": {"agree": 3, "disagree": 0}, "on_each_pair's_order": {"agree": 3, "disagree": 0}}, "HSE06 against r²SCAN": {"on_each_member's_sign": {"agree": 3, "disagree": 0}, "on_each_pair's_order": {"agree": 3, "disagree": 0}, "mean_difference": -0.0197, "mean_absolute_difference_as_percent_of_the_mean_size": 1.8, "mean_absolute_difference_in_changes_between_members_as_percent_of_their_mean_size": 1.3}, "PBEsol against r²SCAN": {"on_each_member's_sign": {"agree": 3, "disagree": 0}, "on_each_pair's_order": {"agree": 3, "disagree": 0}, "mean_difference": -0.095, "mean_absolute_difference_as_percent_of_the_mean_size": 8.6, "mean_absolute_difference_in_changes_between_members_as_percent_of_their_mean_size": 3.8}}}, {"quantity": "the work of separation, in J/m²", "methods_and_checks": ["DFT at 0 K in the DFT code, on the lowest form that a search with potentials found, but for any that was set aside. r²SCAN relaxed it, and HSE06 and PBEsol are single points, scaled to their own bulk volumes. The parted faces keep the boundary's repeat, with no larger reconstruction, and may keep part of the boundary. A larger repeat or a further search may find a weaker cut. Our energies of semiconductors' boundaries have no lab check, as we found no usable measurement in Si or Ge."], "members": [{"member": "C", "r²SCAN": 8.05, "HSE06": 8.55, "PBEsol": 8.38}, {"member": "Ge", "r²SCAN": 2.06, "HSE06": 2.04, "PBEsol": 1.89}, {"member": "Si", "r²SCAN": 2.76, "HSE06": 2.74, "PBEsol": 2.6}], "agreement": {"margin": 0.04, "all methods": {"on_each_member's_sign": {"agree": 3, "disagree": 0}, "on_each_pair's_order": {"agree": 3, "disagree": 0}}, "HSE06 against r²SCAN": {"on_each_member's_sign": {"agree": 3, "disagree": 0}, "on_each_pair's_order": {"agree": 3, "disagree": 0}, "mean_difference": 0.153, "mean_absolute_difference_as_percent_of_the_mean_size": 4.2, "mean_absolute_difference_in_changes_between_members_as_percent_of_their_mean_size": 8.7}, "PBEsol against r²SCAN": {"on_each_member's_sign": {"agree": 3, "disagree": 0}, "on_each_pair's_order": {"agree": 3, "disagree": 0}, "mean_difference": 0.0, "mean_absolute_difference_as_percent_of_the_mean_size": 5.1, "mean_absolute_difference_in_changes_between_members_as_percent_of_their_mean_size": 8.3}}}, {"quantity": "the excess volume, in Å³/Å²", "methods_and_checks": ["DFT at 0 K in the DFT code, on the lowest form that a search with potentials found, but for any that was set aside. r²SCAN relaxed it, and HSE06 and PBEsol are single points, scaled to their own bulk volumes. The parted faces keep the boundary's repeat, with no larger reconstruction, and may keep part of the boundary. A larger repeat or a further search may find a weaker cut. Our energies of semiconductors' boundaries have no lab check, as we found no usable measurement in Si or Ge."], "members": [{"member": "C", "r²SCAN": 0.4}, {"member": "Ge", "r²SCAN": 0.55}, {"member": "Si", "r²SCAN": 0.49}]}]}